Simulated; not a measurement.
{"formula": "ZrTaAl6", "space_group": "P4/mmm", "property": "orbital make-up of the electronic states", "method": {"name": "r²SCAN, with Löwdin's projections of the states", "program": "our DFT code", "known_error": "In our tests on 61 crystals, our DFT code and VASP agreed within 0.05 eV on a centre and 1 point on a share nine times in ten, but another choice of orbitals often changes a share by 10 to 60% of itself, and typically moves a centre by 0.1 eV, or by 0.3 for an early metal's d and 0.7 for a metal's p."}, "notes": ["Our DFT code projects the states on free atoms' orbitals, made orthogonal by Löwdin's method, and our own script averages over energy, so counts and shares are approximate.", "A shell's centre is the mean energy of the middle 80% of its filled states, over all its element's atoms, and its marks are the means around their 10% and 90% points. Its count includes its share of the bonds, so a formally empty shell has one too.", "Energies are from the Fermi level, and states are counted down to −17 eV. A shell may have gaps between its marks, so its centre is a mean and needn't be a level. Weight in a distant band can pull a mark far out, and the centre too.", "Densities of states are of both spins, and are converged to about 5%, except beside narrow peaks and in dips. Those at the Fermi level are averaged over about 0.1 eV, so beside a steep edge they take in its tail.", "The rest of the states lies in shells that aren't named, such as most elements' outer s, or in no orbital, as between the atoms. Most metals' empty p shells aren't projected on, so their neighbours' counts and shares take in part of that weight.", "These states are calculated without spin–orbit coupling, which would split Ta 5d."], "values": {"filled_shells": {"Zr 4d": {"electrons_per_atom": 3.6, "centre_eV": -1.99, "lower_mark_eV": -5.2, "upper_mark_eV": -0.5}, "Ta 5d": {"electrons_per_atom": 4.5, "centre_eV": -2.28, "lower_mark_eV": -5.5, "upper_mark_eV": -0.6}, "Al 3p": {"electrons_per_atom": 2.1, "centre_eV": -3.64, "lower_mark_eV": -7.8, "upper_mark_eV": -1.1}}, "states_at_the_fermi_level_per_eV_per_atom": 0.2, "mean_states_per_eV_per_atom_in_ranges_from_the_fermi_level": {"−1.5 to 0 eV": 0.48, "−0.3 to 0 eV": 0.22, "0 to 0.3 eV": 0.21, "0 to 1.5 eV": 0.28}, "shares_at_the_fermi_level_percent": {"Zr 4d": 33, "Ta 5d": 33, "Al 3p": 28, "the rest": 6}, "states_at_the_fermi_level_per_eV_per_atom_of_its_element": {"Zr 4d": 0.53, "Ta 5d": 0.53, "Al 3p": 0.074}}, "structure": {"cell": {"a": 3.883, "c": 8.766}, "sites": [["Zr", "1a", 0, 0, 0], ["Ta", "1d", 0.5, 0.5, 0.5], ["Al", "1b", 0, 0, 0.5], ["Al", "1c", 0.5, 0.5, 0], ["Al", "4i", 0, 0.5, 0.2572]], "relaxed_in": "r²SCAN", "starting_structure": "a guess, made by putting other elements into another crystal's structure, and relaxing or resizing it with learned potentials"}, "ground_state": {"method": "r²SCAN", "program": "our DFT code", "energy_above_hull_meV_per_atom": 16, "magnetic_order": "none"}, "notes_on_the_results": {"notes": ["Within 1.5 eV of the Fermi level the density of states, per eV and atom and averaged over about 0.1 eV, is highest (0.81) at the lower end of that range. Within 1.5 eV of the Fermi level it is lowest (0.17) at +0.70 eV."]}, "run_times": {"this_property": ["Our DFT code, r²SCAN single point with density of states (8 atoms, 324 k-points, 2,312-point k-mesh for the density of states): 7 s on 16 vCPUs (AMD EPYC)."]}}